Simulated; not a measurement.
{"series": "Adsorption of compounds of Hf on hydroxylated monoclinic HfO₂(001), with 7.6 bridging OH per nm², beyond DFT", "what_changes": "the ligands", "about": "These values are gathered from the members' own records, and the series may have further members that aren't given here. A pair of members is compared in the methods that have both. The methods disagree on it if two put it in opposite orders, each by more than any stated margin, and it's otherwise too close to tell if one is within that margin. Signs are counted likewise. A percentage is null where the mean size is within the margin. Agreement between methods doesn't show that they're right.", "quantities": [{"quantity": "adsorption energy, in eV", "methods_and_checks": ["Plane-wave PAW DFT, with one adsorbate in a periodic slab's cell. A learned potential proposed the poses, r²SCAN+rVV10 relaxed the best, and the other functionals took its lowest structure, which they relaxed again on metals and left as it was elsewhere, so another form may be lower in them. Each value is for the lowest structure found in which the adsorbate stays whole, counted from the clean slab and the free adsorbate, and is negative for binding. A member that reacted in every start, or in effect in its lowest structure, is missing. Reactions weren't searched for and no barrier was calculated, so a member with no remark on a lower product may be only metastable too. Members can also differ in their cell, as each one's coverage shows, and unlike surfaces in their slab's thickness and in how fully they're ended. The methods beyond DFT are single points on r²SCAN+rVV10's structures. The RPA takes the whole slab and PBEsol's orbitals, and rSE adds renormalised single excitations. A CCSD(T)-corrected value is RPA+rSE's on the slab, or failing that r²SCAN+rVV10's, plus CCSD(T)'s difference from it on a capped cluster."], "members": [{"member": "HfCl4", "note": "0.9 per nm²; Hf bonded to the surface's O at 2.05 Å, hydrogen-bonded, with 1 Hf–Cl bond much stretched; in r²SCAN+rVV10 its class is unchecked against measurements; its own record has a doubt; in RPA+rSE its class is unchecked against measurements", "RPA+rSE": -2.95, "RPA": -2.65, "r²SCAN+rVV10": -2.85, "rev-vdW-DF2": -2.35, "RPBE-D3": -1.93, "HSE06-D3": -3.06, "ωB97M-V": -3.08}, {"member": "Hf(NMe2)4", "note": "0.9 per nm²; Hf bonded to the surface's O at 2.17 Å; the search also met a lower product of a reaction, at -2.95 eV in r²SCAN+rVV10; in r²SCAN+rVV10 its class is unchecked against measurements; in RPA+rSE its class is unchecked against measurements", "RPA+rSE": -2.72, "RPA": -2.12, "r²SCAN+rVV10": -2.41, "rev-vdW-DF2": -1.74, "RPBE-D3": -1.65, "HSE06-D3": -2.5, "ωB97M-V": -2.74}], "agreement": {"margin": 0.05, "all methods": {"on_each_member's_sign": {"agree": 2, "disagree": 0}, "on_each_pair's_order": {"agree": 1, "disagree": 0}}, "RPA against RPA+rSE": {"on_each_member's_sign": {"agree": 2, "disagree": 0}, "on_each_pair's_order": {"agree": 1, "disagree": 0}, "mean_difference": 0.45, "mean_absolute_difference_as_percent_of_the_mean_size": 15.9, "mean_absolute_difference_in_changes_between_members_as_percent_of_their_mean_size": 130.4}, "r²SCAN+rVV10 against RPA+rSE": {"on_each_member's_sign": {"agree": 2, "disagree": 0}, "on_each_pair's_order": {"agree": 1, "disagree": 0}, "mean_difference": 0.205, "mean_absolute_difference_as_percent_of_the_mean_size": 7.2, "mean_absolute_difference_in_changes_between_members_as_percent_of_their_mean_size": 91.3}, "rev-vdW-DF2 against RPA+rSE": {"on_each_member's_sign": {"agree": 2, "disagree": 0}, "on_each_pair's_order": {"agree": 1, "disagree": 0}, "mean_difference": 0.79, "mean_absolute_difference_as_percent_of_the_mean_size": 27.9, "mean_absolute_difference_in_changes_between_members_as_percent_of_their_mean_size": 165.2}, "RPBE-D3 against RPA+rSE": {"on_each_member's_sign": {"agree": 2, "disagree": 0}, "on_each_pair's_order": {"agree": 1, "disagree": 0}, "mean_difference": 1.05, "mean_absolute_difference_as_percent_of_the_mean_size": 36.9, "mean_absolute_difference_in_changes_between_members_as_percent_of_their_mean_size": 21.7}, "HSE06-D3 against RPA+rSE": {"on_each_member's_sign": {"agree": 2, "disagree": 0}, "on_each_pair's_order": {"agree": 1, "disagree": 0}, "mean_difference": 0.055, "mean_absolute_difference_as_percent_of_the_mean_size": 5.8, "mean_absolute_difference_in_changes_between_members_as_percent_of_their_mean_size": 143.5}, "ωB97M-V against RPA+rSE": {"on_each_member's_sign": {"agree": 2, "disagree": 0}, "on_each_pair's_order": {"agree": 1, "disagree": 0}, "mean_difference": -0.075, "mean_absolute_difference_as_percent_of_the_mean_size": 2.6, "mean_absolute_difference_in_changes_between_members_as_percent_of_their_mean_size": 47.8}}}]}